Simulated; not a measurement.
{"series": "Adsorption of AsH3 on monoclinic HfO₂(001)", "what_changes": "how the surface is ended", "about": "These values are gathered from the members' own records, and the series may have further members that aren't given here. A pair of members is compared in the methods that have both. The methods disagree on it if two put it in opposite orders, each by more than any stated margin, and it's otherwise too close to tell if one is within that margin. Signs are counted likewise. A percentage is null where the mean size is within the margin. Agreement between methods doesn't show that they're right.", "quantities": [{"quantity": "adsorption energy, in eV", "methods_and_checks": ["Plane-wave PAW DFT, with one adsorbate in a periodic slab's cell. A learned potential proposed the poses, r²SCAN+rVV10 relaxed the best, and the other functionals took its lowest structure, which they relaxed again on metals and left as it was elsewhere, so another form may be lower in them. Each value is for the lowest structure found in which the adsorbate stays whole, counted from the clean slab and the free adsorbate, and is negative for binding. A member that reacted in every start, or in effect in its lowest structure, is missing. Reactions weren't searched for and no barrier was calculated, so a member with no remark on a lower product may be only metastable too. Members can also differ in their cell, as each one's coverage shows, and unlike surfaces in their slab's thickness and in how fully they're ended."], "members": [{"member": "bare monoclinic HfO₂(001)", "note": "0.9 per nm²; As bonded to the surface's Hf at 2.95 Å; counted from a metastable form of the clean slab; its class is unchecked against measurements", "r²SCAN+rVV10": -0.82, "rev-vdW-DF2": -0.66, "RPBE-D3": -0.6, "HSE06-D3": -0.92, "ωB97M-V": -0.82}, {"member": "fluorinated monoclinic HfO₂(001), with 7.6 bridging F per nm²", "note": "0.9 per nm²; As bonded to the surface's Hf at 2.94 Å; counted from a metastable form of the clean slab; its class is unchecked against measurements", "r²SCAN+rVV10": -0.74, "rev-vdW-DF2": -0.61, "RPBE-D3": -0.59, "HSE06-D3": -0.83, "ωB97M-V": -0.76}, {"member": "aminated monoclinic HfO₂(001), with 3.8 bridging NH₂ and 3.8 bridging OH per nm²", "note": "0.9 per nm²; As bonded to the surface's Hf at 3.16 Å; counted from a metastable form of the clean slab; its class is unchecked against measurements", "r²SCAN+rVV10": -0.45, "rev-vdW-DF2": -0.34, "RPBE-D3": -0.36, "HSE06-D3": -0.56, "ωB97M-V": -0.48}, {"member": "hydroxylated monoclinic HfO₂(001), with 7.6 bridging OH per nm²", "note": "0.9 per nm²; As bonded to the surface's Hf at 3.06 Å; its class is unchecked against measurements", "r²SCAN+rVV10": -0.48, "rev-vdW-DF2": -0.36, "RPBE-D3": -0.35, "HSE06-D3": -0.58, "ωB97M-V": -0.5}], "agreement": {"margin": 0.05, "all methods": {"on_each_member's_sign": {"agree": 4, "disagree": 0}, "on_each_pair's_order": {"agree": 4, "disagree": 0, "too_close_to_tell": 2}}, "rev-vdW-DF2 against r²SCAN+rVV10": {"on_each_member's_sign": {"agree": 4, "disagree": 0}, "on_each_pair's_order": {"agree": 4, "disagree": 0, "too_close_to_tell": 2}, "mean_difference": 0.13, "mean_absolute_difference_as_percent_of_the_mean_size": 20.9, "mean_absolute_difference_in_changes_between_members_as_percent_of_their_mean_size": 11.7}, "RPBE-D3 against r²SCAN+rVV10": {"on_each_member's_sign": {"agree": 4, "disagree": 0}, "on_each_pair's_order": {"agree": 4, "disagree": 0, "too_close_to_tell": 2}, "mean_difference": 0.148, "mean_absolute_difference_as_percent_of_the_mean_size": 23.7, "mean_absolute_difference_in_changes_between_members_as_percent_of_their_mean_size": 29.9}, "HSE06-D3 against r²SCAN+rVV10": {"on_each_member's_sign": {"agree": 4, "disagree": 0}, "on_each_pair's_order": {"agree": 5, "disagree": 0, "too_close_to_tell": 1}, "mean_difference": -0.1, "mean_absolute_difference_as_percent_of_the_mean_size": 16.1, "mean_absolute_difference_in_changes_between_members_as_percent_of_their_mean_size": 4.4}, "ωB97M-V against r²SCAN+rVV10": {"on_each_member's_sign": {"agree": 4, "disagree": 0}, "on_each_pair's_order": {"agree": 5, "disagree": 0, "too_close_to_tell": 1}, "mean_difference": -0.0175, "mean_absolute_difference_as_percent_of_the_mean_size": 2.8, "mean_absolute_difference_in_changes_between_members_as_percent_of_their_mean_size": 6.6}}}]}